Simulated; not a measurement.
{"formula": "RaC2O4·H2O", "space_group": "C2/m", "property": "band gap", "method": {"name": "HSE06, without phonons or spin–orbit coupling, but for the values that name the coupling", "program": "dft", "known_error": "In our tests on crystals other than halides to which it gave 4 to 6 eV, HSE06 missed 14 measured band gaps by 0.4 eV on average, nearly always too narrow, and 28 edges of absorption by as much, either way."}, "notes": ["HSE06's band edges were sought on its k-mesh, at points where the ground state's bands lie at or near their edges, and where its own levels pointed to a narrower gap. So a place that symmetry doesn't fix is usually taken from those bands, and is only rough.", "The change that spin–orbit coupling makes to the gap is from HSE06 made self-consistent with it.", "Coordinates of k are in the reciprocal axes of the conventional cell.", "The remaining notes are on the crystal's structure and ground state.", "Nearly all the compounds of Ra from which the hull is built are copies of like elements' compounds, so a missing competing phase is likelier than usual."], "values": {"band_gap_eV": 4.92, "gap_type": "indirect", "valence_top_at": "zone-boundary point k = (0.5, 0.5, −0.5)", "conduction_bottom_at": "zone-boundary point k = (1, 0, −0.5)", "least_direct_gap_eV": 5.07, "least_direct_gap_at": "near k = (1, 0.29, −0.5)", "band_gap_with_spin_orbit_eV": 4.9, "least_direct_gap_with_spin_orbit_eV": 5.05}, "structure": {"cell": {"a": 10.464, "b": 8.018, "c": 7.049, "beta": 122.44}, "sites": [["Ra", "4i", 0.217, 0, 0.3177], ["H", "8j", 0.0484, 0.3989, 0.8296], ["C", "8j", 0.1365, 0.0981, 0.7617], ["O", "4i", 0.4755, 0, 0.2607], ["O", "8j", 0.0883, 0.167, 0.8719], ["O", "8j", 0.1823, 0.1686, 0.6505]], "relaxed_in": "r²SCAN", "starting_structure": "a guess, made by putting other elements into another crystal's structure, with its cell estimated from like compounds, by learned potentials and a fit to DFT's volumes"}, "ground_state": {"method": "r²SCAN", "program": "dft", "energy_above_hull_meV_per_atom": 44, "band_gap_eV": 3.63, "band_gap_with_spin_orbit_eV": 3.62, "magnetic_order": "none"}, "run_times": {"this_property": ["HSE06 single point with band energies, 2 runs (20 atoms): 17 s (18 k-points, bands at 3 k-points) and 29 s (3×3×3 k-mesh, bands at 6 k-points) on 16 vCPUs (Intel Xeon).", "HSE06+SOC single point with band energies (20 atoms, 18 k-points, bands at 3 k-points): 12 min on 32 vCPUs (Intel Xeon).", "Together these used 6.6 vCPU-hours."]}}